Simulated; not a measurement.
{"series": "Pairs of a vacancy of Si with a defect on a site of C in 3C-SiC, at the charge +1", "what_changes": "the partner", "about": "These values are gathered from the members' own records, and the series may have further members that aren't given here. A pair of members is compared in the methods that have both. The methods disagree on it if two put it in opposite orders, each by more than any stated margin, and it's otherwise too close to tell if one is within that margin. Signs are counted likewise. A percentage is null where the mean size is within the margin. Agreement between methods doesn't show that they're right.", "quantities": [{"quantity": "the relaxation volume with the Fermi level tied to the conduction band's edge, in Å³", "methods_and_checks": ["Plane-wave PAW DFT, from supercells' stresses, with each method on its own lattice. Against measurements, and as a share of their mean size, HSE06 missed the volumes of 12 dopants in Si, Ge, GaAs and diamond by 20% on average, the pressure shifts of 16 levels in Si, Ge, GaAs and InP by 19%, and the traceless dipoles of 6 defects in Si and diamond by 26%, with every clear sign right. Most of those levels' shifts are largely the band's own. No other host was checked, and so no oxide or nitride."], "members": [{"member": "N on a site of C", "HSE06": 0.3, "DD-r²SCAN": 0.3, "r²SCAN": 0.0}, {"member": "O on a site of C", "HSE06": 0.0, "DD-r²SCAN": -0.1, "r²SCAN": -0.3}, {"member": "a vacancy of C", "HSE06": -0.1, "DD-r²SCAN": 0.2, "r²SCAN": 0.0}], "agreement": {"margin": 0.7, "all methods": {"on_each_member's_sign": {"agree": 0, "disagree": 0, "too_close_to_tell": 3}, "on_each_pair's_order": {"agree": 0, "disagree": 0, "too_close_to_tell": 3}}, "DD-r²SCAN against HSE06": {"on_each_member's_sign": {"agree": 0, "disagree": 0, "too_close_to_tell": 3}, "on_each_pair's_order": {"agree": 0, "disagree": 0, "too_close_to_tell": 3}, "mean_difference": 0.0667, "mean_absolute_difference_as_percent_of_the_mean_size": null, "mean_absolute_difference_in_changes_between_members_as_percent_of_their_mean_size": null}, "r²SCAN against HSE06": {"on_each_member's_sign": {"agree": 0, "disagree": 0, "too_close_to_tell": 3}, "on_each_pair's_order": {"agree": 0, "disagree": 0, "too_close_to_tell": 3}, "mean_difference": -0.167, "mean_absolute_difference_as_percent_of_the_mean_size": null, "mean_absolute_difference_in_changes_between_members_as_percent_of_their_mean_size": null}}}]}